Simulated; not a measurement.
{"formula": "Sn(PF6)F", "space_group": "P1", "property": "Bader charges", "method": {"name": "r²SCAN+rVV10, with Bader's analysis of the density", "program": "our DFT code", "known_error": "In our tests on over 100 crystals, our DFT code's and VASP's mean charges of an element differed by 0.01 e in the median, and by about 0.3 e at most, in perchlorates, where our DFT code's match a calculation with all the electrons."}, "notes": ["Sites are numbered by element in the order of the structure's list, and are given only where an element's atoms differ by 0.05 e or more.", "A Bader charge is not an oxidation state: in a salt it's usually smaller, and in an alloy it also counts how the atoms share the space.", "Our own script averages the atoms' charges, and gives any maximum of the density on a bond between two like atoms of a non-metal or metalloid to those atoms.", "The values leave out spin–orbit coupling.", "The remaining notes are on the crystal's structure and ground state.", "The gap of a halide in r²SCAN+rVV10 is typically 25 to 35% too narrow, by our tests."], "values": {"mean_charges_e": {"Sn": 1.71, "P": 4.0, "F": -0.82}, "charges_of_unlike_sites_e": {"F1": -0.83, "F2": -0.82, "F3": -0.82, "F4": -0.82, "F5": -0.82, "F6": -0.83, "F7": -0.77, "F8": -0.83, "F9": -0.82, "F10": -0.82, "F11": -0.82, "F12": -0.83, "F13": -0.82, "F14": -0.77}, "mean_basin_volumes_Å3": {"Sn": 20.4, "P": 2.1, "F": 12.6}}, "structure": {"cell": {"a": 4.697, "b": 6.998, "c": 7.218, "alpha": 105.32, "beta": 103.42, "gamma": 90.5}, "sites": [["Sn", "1a", 0, 0, 0], ["Sn", "1a", 0.3491, 0.6933, 0.597], ["P", "1a", 0.5954, 0.5394, 0.0864], ["P", "1a", 0.887, 0.158, 0.5167], ["F", "1a", 0.0279, 0.9495, 0.4279], ["F", "1a", 0.0847, 0.1621, 0.7375], ["F", "1a", 0.1533, 0.2774, 0.4795], ["F", "1a", 0.3365, 0.4197, 0.1269], ["F", "1a", 0.3923, 0.5331, 0.8649], ["F", "1a", 0.4656, 0.7466, 0.1751], ["F", "1a", 0.5396, 0.9243, 0.868], ["F", "1a", 0.627, 0.0338, 0.5547], ["F", "1a", 0.6955, 0.1438, 0.2962], ["F", "1a", 0.7233, 0.3342, 0.9894], ["F", "1a", 0.7583, 0.3624, 0.6064], ["F", "1a", 0.8007, 0.5497, 0.301], ["F", "1a", 0.8573, 0.6612, 0.0399], ["F", "1a", 0.986, 0.7701, 0.7274]], "relaxed_in": "r²SCAN+rVV10", "starting_structure": "a guess, made by putting other elements into another crystal's structure, and relaxing or resizing it with learned potentials"}, "ground_state": {"method": "r²SCAN+rVV10", "program": "our DFT code", "energy_above_hull_meV_per_atom": 0, "magnetic_order": "none"}, "run_times": {"this_property": ["Our DFT code, r²SCAN+rVV10 single point with Bader charges (18 atoms, 200 k-points): 31 s on 16 vCPUs (AMD EPYC)."]}}